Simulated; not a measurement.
{"formula": "EuRuGa", "space_group": "P4/nmm", "property": "orbital make-up of the electronic states", "method": {"name": "r²SCAN, with Löwdin's projections of the states", "program": "our DFT code", "known_error": "In our tests on 61 crystals, our DFT code and VASP agreed within 0.05 eV on a centre and 1 point on a share nine times in ten, but another choice of orbitals often changes a share by 10 to 60% of itself, and typically moves a centre by 0.1 eV, or by 0.3 for an early metal's d and 0.7 for a metal's p."}, "notes": ["Our DFT code projects the states on free atoms' orbitals, made orthogonal by Löwdin's method, and our own script averages over energy, so counts and shares are approximate.", "A shell's centre is the mean energy of the middle 80% of its filled states, over all its element's atoms, and its marks are the means around their 10% and 90% points. Its count includes its share of the bonds, so a formally empty shell has one too.", "Energies are from the Fermi level, and states are counted down to −12 eV, or −17 for Eu 5d, Ga 4s and Ga 4p. A shell may have gaps between its marks, so its centre is a mean and needn't be a level. Weight in a distant band can pull a mark far out, and the centre too.", "Densities of states are of both spins, and are converged to about 5%, except beside narrow peaks and in dips. Those at the Fermi level are averaged over about 0.1 eV, so beside a steep edge they take in its tail.", "The rest of the states lies in shells that aren't named, such as most elements' outer s, or in no orbital, as between the atoms. Most metals' empty p shells aren't projected on, so their neighbours' counts and shares take in part of that weight.", "The d shell of Eu is wide enough to take in part of the neighbours' states, so its weight in the filled states and at the Fermi level can be too high.", "These states are calculated without spin–orbit coupling, which would split Eu 4f.", "The remaining notes are on the crystal's structure and ground state.", "r²SCAN puts Eu's filled 4f levels too high, which narrows the gap of a compound of divalent Eu or closes it, and its volume can be 5% too small.", "r²SCAN can choose the wrong magnetic order in a metal."], "caution": "The crystal's structure or ground state is in some doubt; see the notes after the results.", "values": {"filled_shells": {"Eu 5d": {"electrons_per_atom": 1.6, "centre_eV": -2.43, "lower_mark_eV": -6.6, "upper_mark_eV": -0.3}, "Eu 4f": {"electrons_per_atom": 6.8, "centre_eV": -0.36, "lower_mark_eV": -0.6, "upper_mark_eV": -0.2}, "Ru 4d": {"electrons_per_atom": 7.4, "centre_eV": -1.81, "lower_mark_eV": -3.7, "upper_mark_eV": -0.5}, "Ga 4s": {"electrons_per_atom": 1.1, "centre_eV": -6.6, "lower_mark_eV": -7.5, "upper_mark_eV": -3.7}, "Ga 4p": {"electrons_per_atom": 2.0, "centre_eV": -2.37, "lower_mark_eV": -3.8, "upper_mark_eV": -0.6}}, "states_at_the_fermi_level_per_eV_per_atom": 1.11, "mean_states_per_eV_per_atom_in_ranges_from_the_fermi_level": {"−1.5 to 0 eV": 2.43, "−0.3 to 0 eV": 2.94, "0 to 0.3 eV": 0.62, "0 to 1.5 eV": 0.57}, "shares_at_the_fermi_level_percent": {"Eu 4f": 44, "Ru 4d": 28, "Eu 5d": 13, "Ga 4p": 11, "Ga 4s": 1, "the rest": 3}, "states_at_the_fermi_level_per_eV_per_atom_of_its_element": {"Eu 5d": 0.42, "Eu 4f": 1.46, "Ru 4d": 0.93, "Ga 4s": 0.047, "Ga 4p": 0.37}}, "structure": {"origin_choice": 2, "cell": {"a": 4.506, "c": 6.523}, "sites": [["Eu", "2c", 0.25, 0.25, 0.3109], ["Ru", "2a", 0.75, 0.25, 0], ["Ga", "2c", 0.25, 0.25, 0.8323]], "relaxed_in": "r²SCAN", "starting_structure": "a guess, made by putting other elements into another crystal's structure, and relaxing or resizing it with learned potentials"}, "ground_state": {"method": "r²SCAN", "program": "our DFT code", "energy_above_hull_meV_per_atom": 0, "magnetic_order": "ferromagnetic", "kind_of_order_is_decided_in_this_method": false}, "notes_on_the_results": {"notes": ["Within 1.5 eV of the Fermi level the density of states, per eV and atom and averaged over about 0.1 eV, is highest (7.52) at −0.35 eV. It stays above half of that from −0.47 to −0.18 eV. Within 1.5 eV of the Fermi level it is lowest (0.39) at +0.50 eV.", "The remaining notes are on the crystal's structure and ground state.", "The magnetic order is undecided, since the lowest states are too close to rank with confidence."]}, "run_times": {"this_property": ["Our DFT code, r²SCAN single point with density of states (6 atoms, 384 k-points, 2,250-point k-mesh for the density of states, spin-polarised): 51 s on 16 vCPUs (Intel Xeon)."]}}